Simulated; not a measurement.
{"property": "nucleation of a metal on a surface: a small cluster, flat against heaped", "metal": "Al", "atoms": 6, "substrate": "W(110)", "series": ["Al clusters on W(110), by the number of atoms", "Clusters of 6 atoms on W(110), by the metal", "Clusters of 6 Al atoms, by the substrate"], "slab": "The slab was cut from the bulk crystal, and its lowest 48 atoms are held. Its cell has 96 atoms.", "method": "Plane-wave PAW DFT, with a dipole correction, a 3×3 k-mesh and 0.15 eV of Gaussian smearing, from which the energies are extrapolated to none. r²SCAN+rVV10 (cutoff 450 eV) chose the structures. RPBE (420 eV) and PBEsol (420 eV) relaxed those again wherever they give a value, with no wider search. Each of these has its own lattice constant. In the DFT code each final energy had a search for lower electronic states with collinear spins, which doesn't try every magnetic order. There is no spin–orbit, zero-point or thermal term, and no vibrations were calculated. The free atom is in each method's lowest state, which needn't be the real atom's.", "search": "The learned potentials PET-MAD-S v1.6.0 and PET-OMat-S v1.0.0 (with D3) relaxed 200 random, grown and altered starts, and any that split or came within 4.3 Å of its periodic image was dropped. r²SCAN+rVV10 at 450 eV on a 2×2 k-mesh shifted off Γ began to relax 18 of their low structures, and went on with 7, of which 3 had the full settings. A potential also chose some of the relaxations' steps, but every structure here ends on DFT's own forces (at most 0.06 eV/Å, or 0.08 in the other relaxed methods).", "definitions": "A cluster is heaped if an atom sits on top of others, or stands over 1.2 Å above one and clearly further from the slab, so an upright one counts. Any other is called flat, and can be tilted, puckered or even three-dimensional. Either may be a saddle. One under which a bond of the slab has parted counts apart, as reacted. Reactions, alloying and defects weren't searched for. But for their difference, the energies are of the lower of flat and heaped, and a positive binding is a gain.", "known_errors": "This method missed our own marks against measurements. In r²SCAN+rVV10, dimers' binding on metals had a median error of 47% (0.09 eV; always guessing the measured median gives 34%), too strong in 6 of 14, with the right sign in 10 of 11 changes over 0.1 eV. Lone atoms' binding, nearly all on metals, had a median error of 26% (0.53 eV; always guessing the measured median gives 15%), too strong in 21 of 26, with the right sign in 48 of 62 changes over 0.1 eV. Whether the flat cluster of six is the lower gave the observed wetting in 50 of 59 pairs, and wrongly said 'wets' in 9 and 'does not wet' in 0, while guessing that metals alone are wetted gets 50. No nitride, silica or passivated face was among these. A search of twice the effort from another seed, on 25 random pairs of this sort, ended over 0.1 eV lower for 8 of 129 structures and as much higher for 1 (by at most 1.2 eV, or 11% of that one's binding against free atoms). It found 6 forms that the first hadn't, and missed 3. With a denser mesh (and a metal one layer thicker) or a wider sheet, the binding per atom of 12 clusters of four against free atoms moved by at most 0.09 eV (2%). Heaped less flat moved by at most 0.11 eV (10% of its mean size), but for one case whose new search missed the lowest heap, by 2.0 eV.", "energies_eV": {"heaped less flat, for the whole cluster (positive if flat is lower)": {"r²SCAN+rVV10": 1.18, "RPBE": 0.93, "PBEsol": 1.14}, "binding per atom, against lone adatoms": {"r²SCAN+rVV10": 0.36, "RPBE": 0.33, "PBEsol": 0.37}, "binding of the last atom, against a lone adatom": {"r²SCAN+rVV10": 0.45, "RPBE": 0.41, "PBEsol": 0.47}, "energy per atom over the bulk metal": {"r²SCAN+rVV10": -0.9, "RPBE": -0.75, "PBEsol": -0.8}, "binding per atom, against free atoms": {"r²SCAN+rVV10": 4.64, "RPBE": 3.91, "PBEsol": 4.61}, "binding against two clusters, of 4 and 2 atoms": {"r²SCAN+rVV10": 0.47, "RPBE": 0.43, "PBEsol": 0.49}, "binding against two clusters, of 3 and 3 atoms": {"r²SCAN+rVV10": 0.64, "RPBE": 0.57, "PBEsol": 0.64}}, "agreement_on_the_sign": {"heaped less flat, for the whole cluster (positive if flat is lower)": "all 3 methods agree", "binding per atom, against lone adatoms": "all 3 methods agree"}, "structures_in_r²SCAN+rVV10": {"surface_cell_ang": [[10.95, -7.74], [7.3, 10.33]], "flat": {"shape": "planar", "raised_atoms": 0, "distances_between_neighbours_ang": [2.69, 2.69, 2.74, 2.74, 2.75, 2.75, 2.8, 3.13, 3.13], "each_atom's_nearest_in_the_slab_ang": ["W 2.66, W 2.67, W 2.96", "W 2.66, W 2.67, W 2.96", "W 2.62, W 2.63, W 3.01", "W 2.64, W 2.65, W 2.95, W 2.96", "W 2.63, W 2.65, W 2.95, W 2.96", "W 2.62, W 2.63, W 3.01"], "heights_over_the_clean_slab's_highest_atom_but_H_ang": [2.11, 2.11, 2.12, 2.04, 2.04, 2.12], "largest_move_of_a_slab_atom_but_H_ang": 0.13, "bader_charge_e": 3.66, "atoms'_Hirshfeld_moments_muB": [0.0, 0.0, 0.0, 0.0, 0.0, 0.0], "moment_of_the_cell_muB": 0.0, "work_function_eV": 4.65, "binding_within_the_cluster_lifted_off_and_frozen_eV": 10.9, "binding_of_that_frozen_cluster_to_the_slab_eV": 16.94, "distance_to_its_periodic_image_ang": 6.9, "atoms_from_its_middle_ang": ["Al -0.50 1.31 0.02", "Al 0.50 -1.31 0.02", "Al -3.19 1.29 0.03", "Al -2.25 -1.29 -0.05", "Al 2.25 1.29 -0.05", "Al 3.19 -1.29 0.03"], "nearest_slab_atoms_ang": ["W -4.12 -0.08 -2.00", "W 4.12 0.08 -2.00", "W -2.20 2.64 -2.01", "W 2.20 -2.64 -2.01", "W 1.34 -0.01 -2.15", "W -1.34 0.01 -2.15", "W -3.24 -2.64 -2.10", "W 3.24 2.64 -2.10", "W 0.54 2.64 -2.03", "W -0.54 -2.64 -2.03", "W 4.99 -2.57 -2.01", "W -4.99 2.57 -2.01"]}, "heaped": {"shape": "three-dimensional", "raised_atoms": 1, "distances_between_neighbours_ang": [2.53, 2.55, 2.69, 2.7, 2.71, 2.72, 2.82, 2.82, 2.85, 3.11], "each_atom's_nearest_in_the_slab_ang": ["W 2.52, W 2.75", "W 2.63, W 2.71, W 2.87", "W 3.76", "W 2.56, W 2.76, W 2.86", "W 2.63, W 2.67, W 2.99, W 3.02", "W 2.57, W 2.58, W 2.86"], "heights_over_the_clean_slab's_highest_atom_but_H_ang": [2.07, 2.15, 3.82, 2.12, 2.11, 1.98], "largest_move_of_a_slab_atom_but_H_ang": 0.11, "atoms'_Hirshfeld_moments_muB": [0.0, 0.0, 0.0, 0.0, 0.0, 0.0], "moment_of_the_cell_muB": 0.0, "work_function_eV": 4.51, "binding_within_the_cluster_lifted_off_and_frozen_eV": 11.34, "binding_of_that_frozen_cluster_to_the_slab_eV": 15.32, "distance_to_its_periodic_image_ang": 7.9, "atoms_from_its_middle_ang": ["Al -1.15 -2.13 -0.31", "Al -1.66 0.64 -0.23", "Al -0.03 -0.69 1.45", "Al 1.15 0.79 -0.26", "Al 1.68 -1.87 -0.26", "Al 0.01 3.26 -0.39"], "nearest_slab_atoms_ang": ["W -1.99 -3.21 -2.42", "W 1.76 2.13 -2.36", "W -1.04 2.01 -2.38", "W 0.82 4.69 -2.38", "W 0.75 -3.20 -2.33", "W 2.66 -0.49 -2.33", "W -2.88 -0.61 -2.30", "W -0.10 -0.56 -2.31", "W 3.50 -3.12 -2.28", "W -1.92 4.62 -2.32", "W -3.77 1.99 -2.31"]}}, "lone_adatom": {"binding_against_the_free_atom_eV": {"r²SCAN+rVV10": 4.28, "RPBE": 3.57, "PBEsol": 4.24}, "in_r²SCAN+rVV10": {"each_atom's_nearest_in_the_slab_ang": ["W 2.55, W 2.55, W 2.90, W 2.90"], "heights_over_the_clean_slab's_highest_atom_but_H_ang": [1.93], "largest_move_of_a_slab_atom_but_H_ang": 0.08, "bader_charge_e": 0.82, "atoms'_Hirshfeld_moments_muB": [0.0], "moment_of_the_cell_muB": 0.0, "work_function_eV": 4.81}}, "free_atom's_unpaired_electrons": {"r²SCAN+rVV10": 1.0, "RPBE": 1.0, "PBEsol": 1.0}, "bulk_metal_cohesive_energy_eV": {"r²SCAN+rVV10": 3.74, "RPBE": 3.16, "PBEsol": 3.81}, "clean_slab_in_r²SCAN+rVV10": {"work_function_eV": 4.98}, "other_runs": "Those of the lone adatom, the clean slab and the other references are in this pair's record of two atoms, and each smaller cluster's in its own.", "run_times": ["search for a cluster's structures on the learned potential PET-MAD-S v1.6.0 (102 atoms): 393 s on 8 vCPUs (AMD EPYC).", "search for a cluster's structures on the learned potential PET-OMat-S v1.0.0 (102 atoms): 281 s on 8 vCPUs (AMD EPYC).", "r²SCAN+rVV10 points of a first look at a cluster (first steps chosen on PET-MAD-S v1.6.0, corrected to them), in the DFT code, 12 runs (102 atoms): 175 to 275 s each on 8 vCPUs (AMD EPYC, Intel Xeon).", "r²SCAN+rVV10 points of a first look at a cluster (first steps chosen on PET-OMat-S v1.0.0, corrected to them), in the DFT code, 6 runs (102 atoms): 194 to 263 s each on 8 vCPUs (AMD EPYC).", "r²SCAN+rVV10 points that relax a cluster, with the search for lower states (first steps chosen on PET-OMat-S v1.0.0, corrected to them), in the DFT code (102 atoms): 575 s on 32 vCPUs (Intel Xeon).", "r²SCAN+rVV10 points that relax a cluster, with the search for lower states (first steps chosen on PET-MAD-S v1.6.0, corrected to them), in the DFT code, 2 runs (102 atoms): 419 to 578 s each on 32 vCPUs (AMD EPYC, Intel Xeon).", "RPBE points that relax a cluster, with the search for lower states (first steps chosen on PET-OMat-S v1.0.0, corrected to them), in the DFT code (102 atoms): 227 s on 32 vCPUs (AMD EPYC).", "PBEsol points that relax a cluster, with the search for lower states (first steps chosen on PET-OMat-S v1.0.0, corrected to them), in the DFT code (102 atoms): 202 s on 32 vCPUs (Intel Xeon).", "r²SCAN+rVV10 single points of a cluster lifted off its slab, with the search for lower states, in the DFT code, 2 runs (6 atoms): 125 to 133 s each on 8 vCPUs (AMD EPYC).", "RPBE points that relax a cluster, with the search for lower states (first steps chosen on PET-MAD-S v1.6.0, corrected to them), in the DFT code (102 atoms): 273 s on 32 vCPUs (AMD EPYC).", "PBEsol points that relax a cluster, with the search for lower states (first steps chosen on PET-MAD-S v1.6.0, corrected to them), in the DFT code (102 atoms): 346 s on 32 vCPUs (AMD EPYC)."]}